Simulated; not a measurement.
{"series": "Adsorption of HfCp(NMe2)3 on β-Ga₂O₃(010)", "what_changes": "how the surface is ended", "about": "These values are gathered from the members' own records, and the series may have further members that aren't given here. A pair of members is compared in the methods that have both. The methods disagree on it if two put it in opposite orders, each by more than any stated margin, and it's otherwise too close to tell if one is within that margin. Signs are counted likewise. A percentage is null where the mean size is within the margin. Agreement between methods doesn't show that they're right.", "quantities": [{"quantity": "adsorption energy, in eV", "methods_and_checks": ["Plane-wave PAW DFT, with one adsorbate in a periodic slab's cell. A learned potential proposed the poses, r²SCAN+rVV10 relaxed the best, and the other functionals took its lowest structure, which they relaxed again on metals and left as it was elsewhere, so another form may be lower in them. Each value is for the lowest structure found in which the adsorbate stays whole, counted from the clean slab and the free adsorbate, and is negative for binding. A member that reacted in every start, or in effect in its lowest structure, is missing. Reactions weren't searched for and no barrier was calculated, so a member with no remark on a lower product may be only metastable too. Members can also differ in their cell, as each one's coverage shows, and unlike surfaces in their slab's thickness and in how fully they're ended."], "members": [{"member": "bare β-Ga₂O₃(010)", "note": "0.7 per nm²; Hf bonded to the surface's O at 2.15 Å, with 4 Ga–O bonds of the slab opened; counted from a metastable form of the clean slab; its class is unchecked against measurements", "r²SCAN+rVV10": -4.53, "rev-vdW-DF2": -3.93, "RPBE-D3": -3.78, "HSE06-D3": -4.68, "ωB97M-V": -4.88}, {"member": "fluorinated β-Ga₂O₃(010), with 2.9 terminal F and 8.7 bridging F per nm²", "note": "0.7 per nm²; Hf bonded to the surface's F at 2.15 Å; counted from a metastable form of the clean slab; its class is unchecked against measurements", "r²SCAN+rVV10": -3.35, "rev-vdW-DF2": -2.75, "RPBE-D3": -2.49, "HSE06-D3": -3.16, "ωB97M-V": -3.51}, {"member": "hydroxylated β-Ga₂O₃(010), with 5.8 terminal OH and 5.8 bridging OH per nm²", "note": "0.7 per nm²; hydrogen-bonded; counted from a metastable form of the clean slab; the search also met a lower product of a reaction, at -2.57 eV in r²SCAN+rVV10; its class is unchecked against measurements", "r²SCAN+rVV10": -1.27, "rev-vdW-DF2": -1.08, "RPBE-D3": -1.13, "HSE06-D3": -1.27, "ωB97M-V": -1.26}], "agreement": {"margin": 0.05, "all methods": {"on_each_member's_sign": {"agree": 3, "disagree": 0}, "on_each_pair's_order": {"agree": 3, "disagree": 0}}, "rev-vdW-DF2 against r²SCAN+rVV10": {"on_each_member's_sign": {"agree": 3, "disagree": 0}, "on_each_pair's_order": {"agree": 3, "disagree": 0}, "mean_difference": 0.463, "mean_absolute_difference_as_percent_of_the_mean_size": 15.2, "mean_absolute_difference_in_changes_between_members_as_percent_of_their_mean_size": 12.6}, "RPBE-D3 against r²SCAN+rVV10": {"on_each_member's_sign": {"agree": 3, "disagree": 0}, "on_each_pair's_order": {"agree": 3, "disagree": 0}, "mean_difference": 0.583, "mean_absolute_difference_as_percent_of_the_mean_size": 19.1, "mean_absolute_difference_in_changes_between_members_as_percent_of_their_mean_size": 22.1}, "HSE06-D3 against r²SCAN+rVV10": {"on_each_member's_sign": {"agree": 3, "disagree": 0}, "on_each_pair's_order": {"agree": 3, "disagree": 0}, "mean_difference": 0.0133, "mean_absolute_difference_as_percent_of_the_mean_size": 3.7, "mean_absolute_difference_in_changes_between_members_as_percent_of_their_mean_size": 10.4}, "ωB97M-V against r²SCAN+rVV10": {"on_each_member's_sign": {"agree": 3, "disagree": 0}, "on_each_pair's_order": {"agree": 3, "disagree": 0}, "mean_difference": -0.167, "mean_absolute_difference_as_percent_of_the_mean_size": 5.7, "mean_absolute_difference_in_changes_between_members_as_percent_of_their_mean_size": 11.0}}}]}